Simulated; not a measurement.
{"formula": "BaOsH9", "space_group": "P6_3/mmc", "property": "plasma frequency and Fermi velocity", "method": {"name": "r²SCAN", "program": "The DFT code and BoltzTraP2 26.3.1", "known_error": "In our tests on 28 metals, its plasma frequencies missed the measured ones by 13% in the median and were mostly too high, most of all in the magnets Fe and FeSn, at 1.7 and 2.6 times the measured."}, "notes": ["BoltzTraP2 interpolated the bands from 520 irreducible k-points. The sums over the Fermi surface are at 300 K, without spin–orbit coupling. The plasma frequency is Drude's, unscreened. All electrons are taken to have one mean free path λ, which isn't calculated. Correlations that make electrons heavier are left out."], "caution": "Some of these results are doubtful; see the notes after them.", "structure": {"cell": {"a": 5.19, "c": 9.46}, "sites": [["Ba", "2a", 0, 0, 0], ["Os", "2c", "1/3", "2/3", 0.25], ["H", "6h", 0.1453, 0.2906, 0.25], ["H", "12k", 0.466, 0.932, 0.1268]], "relaxed_in": "r²SCAN", "starting_structure": "a guess, made by putting other elements into another crystal's structure, and relaxing or resizing it with learned potentials"}, "values": {"plasma_frequency_eV": 2.34, "rms_fermi_velocity_1e5_m_per_s": 4.43, "resistivity_times_mean_free_path_1e-16_ohm_m2": 41.5, "lowest_plasma_frequency_eV": 0.98, "highest_plasma_frequency_eV": 3.81, "resistivity_times_mean_free_path_along_best_axis_1e-16_ohm_m2": 16.1, "resistivity_times_mean_free_path_along_worst_axis_1e-16_ohm_m2": 198}, "ground_state": {"method": "r²SCAN", "program": "dft", "energy_above_hull_meV_per_atom": 143, "magnetic_order": "none"}, "notes_on_the_results": {"notes": ["The plasma frequency is 0.98 eV in the ab plane and 3.81 along c, with a root mean square of 2.34. On their own k-mesh, these sums have 0.11 states per eV and atom at the Fermi level.", "The resistivity times λ is 198 × 10⁻¹⁶ Ω m² in the ab plane and 16.1 along c, with a harmonic mean of 41.5.", "Its free electrons move almost only along one direction. Such a metal often opens a gap by a Peierls distortion, which needs a larger cell or less symmetry than the relaxation allows.", "The remaining notes are on the crystal's structure and ground state.", "The ground state's Fermi level lies about 0.9 eV above a gap of about 3.9 eV, with 2 electrons between them for every 22 atoms."]}, "run_times": {"this_property": ["r²SCAN single point with band energies, 7 runs (22 atoms, 320 k-points): from 5 s to 15 s (both of those: bands at 320 k-points) on 16 vCPUs, summing to 66 s.", "BoltzTraP2, band interpolation and Boltzmann transport, 4 runs (22 atoms, 2 bands): from 2 s (36 irreducible k-points) to 4 s (520 irreducible k-points) on 4 vCPUs (Intel Xeon), summing to 10 s.", "Together these used 18 vCPU-minutes."]}}